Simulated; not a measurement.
{"reaction": "Ta((CH3)3CN)(N(CH3)2)3 + OH → Ta(CH3C(CH2)(CH3)N)(N(CH3)2)3 + H2O", "what": "Abstraction in the gas: OH takes H from C.", "abbreviations": {"(CH3)3CN": "tert-butylimido, bound by N"}, "about": "One reaction of two uncharged molecules in the gas. The first is a precursor for atomic layer or chemical vapour deposition, a fragment of one or the product of its earlier exchanges, and the other a co-reactant, etchant, by-product or radical that it may meet. Such reactions run where doses overlap, and are only analogues of those on a surface. The reaction was listed by rule, so the same pair may react faster in another way, and its molecules may never have been made. Each is taken as a monomer, though some, such as BH3 and many of Al's, dimerise. Formulas show which atoms are joined, and no multiple bonds.", "method": {"program": "PySCF 2.15.1, in Gaussian basis sets with density fitting. Elements beyond Kr have scalar-relativistic core potentials, and lighter ones no relativity.", "search": "The learned potential OrbMol-v2 searched each molecule's shapes, conformers and spins. It sought the path from random guesses with the bonds half made, and by drawing the free molecules together, and followed each saddle down on both sides. Isomers of one complex are taken to interconvert freely.", "structures": "The lowest few forms of each molecule and the lowest path's saddles were relaxed in ωB97X-D3(BJ), in def2-TZVP with def2-SVP on C and H. So were that path's intermediates, and the reactants' complex and the deepest one where the potential binds them by over 34 kJ/mol, in one whole spin. That functional also gave the harmonic vibrations (by finite differences), the dipoles, the Mayer bond orders and the Hirshfeld charges, whose free atoms are spherical, spin-restricted Hartree–Fock ones.", "energies": "Single points on those structures in def2-TZVPD, with no counterpoise correction. ωB97M-V is the main method, and each molecule has the spin that is lowest in it. Open shells are unrestricted, and so is a singlet saddle, pair's complex or molecule with a partly filled d shell, where ωB97X-D3(BJ) finds that lower. Those states were tested for stability only in that functional, from which the others start. The d⁰ molecules of Cr, Ru and Os were tested too, unless a doubt says otherwise, but are taken as open shells only where all four functionals prefer that by 8 kJ/mol or more, since exact exchange favours it. Other singlet molecules are restricted and untested. r²SCAN has no exact exchange, and usually puts barriers too low. Spin–orbit coupling is left out, but for the levels of free O, OH and halogen atoms, which are from separate first-order PBE0 runs in our DFT code.", "thermal_terms": "Ideal gases at 1 bar, of rigid rotors with unscaled harmonic vibrations, each in one conformer. The entropy of modes under about 100 cm⁻¹ is damped by Grimme's formula. All the methods share these terms.", "rates": "Transition-state theory from the free reactants over each saddle, with Eckart's tunnelling. That is in series with their meeting, as hard spheres 5 Å across, and with the products' parting, by detailed balance with such a meeting (or for a single product, with its falling apart at kT/h). They're forward rates, in the limit of high pressure, with any complex in a steady state. An error of 10 kJ/mol changes one eightfold at 300 °C. The shared entropies' error can be tenfold too, and isn't in the spread."}, "known_errors": ["Against measurements on small molecules, ωB97M-V missed three of our five marks. Its reaction enthalpies are off by 7 kJ/mol on average (8%) in 27 cases with no transition metal, which passed, and by 20 (24%) in 14 with one, which missed. Its 16 rates of abstraction are off threefold on average, which passed. Its 12 other rates are off twentyfold, and their changes between like cases by 106%, which missed. The worst are its only two of transition metals: Ti(NMe2)4 with NH3 is ten million times too slow, for no known reason, and Fe(CO)4 with H2, which changes spin, 20,000 times too fast. Its 20 activation energies are off by 7 kJ/mol (42%), which missed. In that order CCSD(T), which lacks that Ti case, is off by 6%, 16%, elevenfold, eightfold and 21%. Four more cases have no calculated rate. Nearly all the rates are of silanes and germanes, and none is of Mo, W, Ru, Rh or Ir, nor of an exchange between centres, a silylation, an addition to an oxo or a transfer of O.", "In 47 random cases with a rate, most of them small, a separate search from other random starts gave one over ten times higher in 1 (2%), by 300,000 times, and over ten times lower in 2.", "DFT refines only the potential's lowest saddle for a stage, unless that fails. "], "molecules": {"Ta((CH3)3CN)(N(CH3)2)3": {"spin": "singlet", "reacting_bonds": ["C–H 1.10 Å, order 0.96"], "charges_e": ["Ta +0.67", "C -0.12"], "dipole_D": 1.52, "symmetry_number": 3}, "OH": {"spin": "doublet", "dipole_D": 1.75, "symmetry_number": 1}, "Ta(CH3C(CH2)(CH3)N)(N(CH3)2)3": {"spin": "doublet", "charges_e": ["Ta +0.67"], "dipole_D": 1.9, "symmetry_number": 1}, "H2O": {"spin": "singlet", "reacting_bonds": ["O–H 0.96 Å, order 1.00"], "dipole_D": 2.05, "symmetry_number": 2}}, "reaction_enthalpy_at_298_K_kJ_mol": {"ωB97M-V": -59.2, "PW6B95-D3(BJ)": -60.1, "PBE0-D3(BJ)": -63.6, "r²SCAN-D4": -70.6, "range": "11.4 kJ/mol, 18% of their mean size", "signs": "agree"}, "of_which_zero_point_kJ_mol": -5.1, "reaction_entropy_at_298_K_J_mol_K": 25.5, "ωB97M-V_reaction_free_energy_at_1_bar_kJ_mol": {"100 °C": -68.8, "200 °C": -71.5, "300 °C": -74.3, "400 °C": -77.2}, "paths": [{"whole_spin": "doublet", "tries": 224, "path": "The lowest found. A lower one may exist.", "stages": [{"saddle_between": "the reactants' complex and the products' complex, by descents on the potential, whose saddle is like this one", "imaginary_mode_cm-1": "1005i", "enthalpy_over_the_free_reactants_at_298_K_kJ_mol": {"ωB97M-V": -10.2, "PW6B95-D3(BJ)": -18.2, "PBE0-D3(BJ)": -25.2, "r²SCAN-D4": -38.6, "range": "28.4 kJ/mol, 123% of their mean size", "signs": "agree"}, "of_which_zero_point_kJ_mol": -4.3, "entropy_at_298_K_J_mol_K": -140.9, "parting": ["C–H 1.22 Å, order 0.68"], "forming": ["O–H 1.32 Å, order 0.38"], "charge_on_the_first_reactants_atoms_e": 0.13, "spin_on_them": 0.4, "structure_Å": "Ta 0.00 0.00 0.00; C -0.77 4.03 -0.49; H -0.29 3.91 -1.48; H 0.02 4.18 0.26; H -1.41 4.92 -0.52; C -1.58 2.77 -0.14; C -2.21 2.91 1.25; H -1.41 3.00 2.01; H -2.85 3.81 1.31; H -2.82 2.03 1.48; C -2.67 2.57 -1.19; H -3.21 1.49 -0.98; H -3.49 3.30 -1.14; H -2.28 2.48 -2.21; N -0.70 1.62 -0.17; C 0.38 -1.57 2.62; H 0.42 -1.03 3.59; H 1.40 -1.59 2.21; H 0.07 -2.61 2.83; N -0.53 -0.92 1.69; C -1.89 -0.85 2.20; H -1.95 -0.26 3.14; H -2.28 -1.86 2.43; H -2.57 -0.39 1.47; C 2.82 1.34 -0.24; H 2.22 2.25 -0.14; H 3.34 1.37 -1.22; H 3.61 1.34 0.54; N 1.97 0.17 -0.13; C 2.68 -1.09 -0.29; H 1.99 -1.94 -0.24; H 3.20 -1.14 -1.26; H 3.44 -1.23 0.51; C -1.01 -0.57 -2.89; H -0.24 -0.92 -3.60; H -1.00 0.53 -2.89; H -1.99 -0.91 -3.26; N -0.75 -1.07 -1.54; C -0.77 -2.52 -1.48; H -0.59 -2.87 -0.45; H 0.00 -2.98 -2.14; H -1.75 -2.92 -1.79; O -3.59 0.24 -0.79; H -2.73 -0.18 -1.03"}], "lowest_complexes_found": [{"what": "the reactants' complex", "enthalpy_over_the_free_reactants_at_298_K_kJ_mol": {"ωB97M-V": -209.0, "PW6B95-D3(BJ)": -216.0, "PBE0-D3(BJ)": -211.8, "r²SCAN-D4": -235.2, "range": "26.2 kJ/mol, 12% of their mean size", "signs": "agree"}, "entropy_at_298_K_J_mol_K": -133.6, "parting": ["C–H 1.10 Å, order 0.96"], "forming": ["O–H 3.89 Å, order 0.00"], "other_bonds_between_the_two": ["Ta–O 1.99 Å, order 1.02"], "charge_on_the_first_reactants_atoms_e": 0.23, "spin_on_them": 1.0}]}], "rates": {"°C": [100, 200, 300, 400], "log10_rate_constant_cm3_per_molecule_and_s": {"ωB97M-V": [-12.4, -12.5, -12.6, -12.6], "PW6B95-D3(BJ)": [-11.2, -11.6, -11.8, -11.9], "PBE0-D3(BJ)": [-10.3, -10.9, -11.2, -11.4], "r²SCAN-D4": [-9.3, -9.6, -10.0, -10.4], "range": [3.1, 2.9, 2.6, 2.2]}, "ωB97M-V_log10_chance_per_collision": [-3.1, -3.3, -3.4, -3.4], "ωB97M-V_limited_at_300_°C_by": "a saddle", "ωB97M-V_tunnelling_factor_at_the_highest_saddle": [1.0, 1.0, 1.0, 1.0]}, "doubts": ["Some of these results are doubtful; see the notes after them."], "notes_on_the_results": {"doubts": ["Its highest saddle lies below the free reactants in electronic energy, where transition-state theory overstates the rate. No barrier was sought on the way into the complex before it.", "At 100 °C and 1 bar a complex's free energy in ωB97M-V is 90 kJ/mol under both the free reactants' and the products'. So once collisions have cooled it the pair can be held there, and the products may come far more slowly than this rate, which counts only free reactants."]}, "run_times": ["search over shapes, conformers and spins, with the learned potential OrbMol-v2, 2 runs (41 to 42 atoms): 186 to 234 s each on 16 vCPUs (AMD EPYC).", "ωB97X-D3(BJ) relaxations and vibrations, and single points in four functionals, in PySCF, 2 runs (41 to 42 atoms): 6,239 to 6,271 s each on 32 vCPUs (AMD EPYC).", "search over shapes, conformers and spins, with the learned potential OrbMol-v2, 2 runs (2 to 3 atoms): 9 to 13 s each on 4 vCPUs (Intel Xeon).", "ωB97X-D3(BJ) relaxations and vibrations, and single points in four functionals, in PySCF, 2 runs (2 to 3 atoms): 7 to 18 s each on 4 vCPUs (AMD EPYC).", "search for a reaction's path, with the learned potential OrbMol-v2 (44 atoms): 1,612 s on 16 vCPUs (Intel Xeon).", "ωB97X-D3(BJ) saddle search and vibrations, and single points in four functionals, in PySCF (44 atoms): 16,039 s on 32 vCPUs (AMD EPYC).", "ωB97X-D3(BJ) relaxation of a complex, its vibrations, and single points in four functionals, in PySCF (44 atoms): 16,576 s on 32 vCPUs (AMD EPYC).", "search for a reaction's path, with the learned potential OrbMol-v2 (44 atoms): 2,738 s on 32 vCPUs (AMD EPYC)."]}